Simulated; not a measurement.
{"property": "local vibrational modes of a defect", "host": "monoclinic ZrO₂", "formula": "ZrO2", "defect": "an interstitial N", "symbol": "N_i", "charge": "-1", "space_group_of_the_host": "P2_1/c", "series": ["Local modes of an interstitial atom in monoclinic ZrO₂", "Local modes of N_i in monoclinic ZrO₂, by charge", "Local modes of N_i(-1) across hosts"], "method": "Every value is calculated by DFT, and not measured, in the plane-wave PAW program VASP 6.6.1, and is in the meta-GGA r²SCAN unless it's under another method's name. The cell has 72 sites, on the lattice of r²SCAN in our DFT code, with one mean-value k-point, a cutoff of 500 eV and the PAW files N_GW_new, O_GW_new and Zr_sv_GW. Its charge has a uniform background, and its forces no correction for that. Each run began with a rough one in PBEsol, from neutral atoms, whose mismatch in charge can set off a BRMIX warning there. The form and spin that it starts from were the lowest at this charge in HSE06, in a search of many sites, shapes and spins in our DFT code, in which this charge is stable for some Fermi levels. That leaves out states whose carrier spreads into the host's bands. Such a search misses a lower form in about 4% of cases. r²SCAN relaxed that start, and moved the light atom (N#1) by ±0.02 Å along three axes. The other force constants began as the perfect supercell's in r²SCAN, with guessed springs for new bonds. Those that a local mode needs were then calculated, by further moves along it, until at least 95% of it lay along calculated moves. That analysis is by our own code. To compare methods, the screened hybrid HSE06 and the GGAs PBEsol and RPBE were each set to relax the defect in that cell, and to move it there along the highest of those modes, up to three (only the highest of a degenerate set), allowing for a small change in their shape. All keep that one lattice. Each method's own would change its values. There is no dispersion term, spin–orbit coupling, temperature or zero-point expansion of the lattice.", "lab_check": "For modes of heavier atoms, r²SCAN passed a check against 45 measured lines in semiconductors, with none in an oxide. It found no mode for one. Its harmonic values of the rest were 2.0% off on average and 9% at worst, and its changes between defects in one host were 8% off, with the right sign in 269 of the 270 that were over 3%. HSE06 was about 2% off, and PBEsol and RPBE 3 to 4% too low. Over both H and heavier atoms, 45 isotope shifts were 4.6% off. Most of the measured lines were read in abstracts, reviews and tables, and no mode in a gap of the host's bands was among them.", "known_error": "In 95 defects in oxides, nitrides and other crystals with wide gaps, a cell of about twice this size changed local modes by 0.5% on average and 2.6% at most, but for one that relaxed otherwise. A 2×2×2 k-mesh changed those of about 120 defects by 0.2% on average and 3% at most. Harder PAW files at 950 eV changed 115 defects' modes by 0.5% on average and 7% at most. Moving every atom changed three defects' by at most 0.2%. A mode near a band's edge can count as local in one cell and not in another, and one can be missed if it's weakly localised, above all in a gap, or if it lies mostly on a displaced neighbour. Under 1,000 cm⁻¹ HSE06's values, which come from its forces, are now and then rough. ", "definitions": "A local mode here lies outside the perfect crystal's phonon bands (over 1% above their top, or in a gap and 2.5% clear of them), and has at least 30% of its kinetic energy on the light atoms and their neighbours. The defect's other atoms may have modes of their own, which are given apart, and only where they were calculated and lie over 2% above the bands. The point group is that of the atoms within about 3 Å of the defect, to 0.05 Å. Modes that it makes degenerate are given as one, at their mean, since the cell's shape and its k-points can split them, and can lower the point group too. Wavenumbers are harmonic unless they're called anharmonic, and are for each element's commonest isotope. Whether a mode shows in infrared absorption or Raman scattering isn't calculated. A light atom's force constants and own wavenumbers are with every other atom held, along its three principal axes, and aren't lines of a spectrum. Its quartiles are those of the wavenumbers among which its kinetic energy along that axis is shared once all atoms move. Inside the host's bands these are rough, since they rest mostly on the perfect crystal's force constants, and are no sharp lines. A small v is a vacancy.", "notes": ["In the search r²SCAN preferred a somewhat different structure, so in r²SCAN this one may be metastable."], "structure_in_r²SCAN": {"shape": "One N lies 0.64 Å from a 3-fold site of O, with 1 O at 1.49 Å and 3 Zr at 2.11 to 2.16 Å.", "point_group": "C1", "atoms_Å": {"N#1": "0.000 0.000 0.000", "O#2": "0.769 -1.044 -0.730", "Zr#3": "1.491 1.050 -1.061", "Zr#4": "1.041 -1.093 1.543", "Zr#5": "-1.380 -1.565 -0.574"}, "largest_force_left_eV/Å": 0.008}, "electrons_in_r²SCAN": {"net_spin_μB": 0, "least_gap_within_one_spin_at_the_k_point_eV": 3.35, "energies_of_other_net_spins_above_it_unrelaxed_eV": {"2 μB": 3.56}}, "top_of_the_host's_phonon_bands_in_r²SCAN": "806 cm⁻¹, from the force constants of a perfect cell of 144 sites. Those lack the long-range field of the longest longitudinal optical waves, which may lie higher, or in a gap. Without that field a gap among the optical bands can also close, and a mode in it then isn't listed.", "local_modes": [{"r²SCAN_wavenumber_cm⁻¹": 893, "degeneracy": 1, "lies": "11% above the host's phonon bands", "motion": "It mainly stretches O#2–N#1.", "shares_of_its_kinetic_energy": {"N#1": 0.52, "O#2": 0.46}, "moves_for_a_longest_of_1": {"N#1": "-0.57 0.69 0.45", "O#2": "0.46 -0.64 -0.38"}, "changes_of_bonds_with_those_moves": {"N#1–O#2": 1.87, "N#1–Zr#3": 0.31, "N#1–Zr#4": 0.32, "N#1–Zr#5": 0.27}, "isotopes_in_r²SCAN": [{"change": "¹⁵N in place of ¹⁴N at N#1", "wavenumber_cm⁻¹": 878, "shift_cm⁻¹": -15.5}, {"change": "¹⁸O in place of ¹⁶O at O#2", "wavenumber_cm⁻¹": 870, "shift_cm⁻¹": -22.9}], "by_method_cm⁻¹": {"r²SCAN": 893, "HSE06": 953, "PBEsol": 902, "RPBE": 869}, "methods'_range_as_%_of_their_mean": 9.3}], "light_atoms_in_r²SCAN": [{"atom": "N#1", "neighbours_Å": {"O#2": 1.488, "Zr#3": 2.11, "Zr#4": 2.159, "Zr#5": 2.164}, "principal_axes": [{"axis": "0.69 -0.61 -0.39", "force_constant_eV/Å²": 24.9, "own_wavenumber_cm⁻¹": 696, "quartiles_cm⁻¹": [340, 890, 890]}, {"axis": "-0.58 -0.79 0.20", "force_constant_eV/Å²": 20.0, "own_wavenumber_cm⁻¹": 624, "quartiles_cm⁻¹": [550, 630, 710]}, {"axis": "-0.43 0.09 -0.90", "force_constant_eV/Å²": 11.9, "own_wavenumber_cm⁻¹": 481, "quartiles_cm⁻¹": [380, 490, 530]}]}], "bonds_by_method_Å": {"N#1–O#2": {"r²SCAN": 1.488, "HSE06": 1.463, "PBEsol": 1.474, "RPBE": 1.499}}, "host_crystal": {"primitive_cell_Å": ["5.1534 0.0000 -0.0098", "0.0000 5.2249 0.0000", "-0.8617 0.0000 5.2606"], "supercell_matrices": {"72 sites": [[-1, 1, 1], [-1, -1, 1], [1, 0, 2]]}}, "run_times": ["r²SCAN relaxation, force constants and local modes, in VASP, in the small cell (73 atoms): 1,144 s on 16 vCPUs (AMD EPYC).", "HSE06 relaxation and displacements, in VASP, in the small cell (73 atoms): 2,139 s on 32 vCPUs (AMD EPYC).", "PBEsol relaxation and displacements, in VASP, in the small cell (73 atoms): 249 s on 16 vCPUs (Intel Xeon).", "RPBE relaxation and displacements, in VASP, in the small cell (73 atoms): 513 s on 16 vCPUs (AMD EPYC).", "r²SCAN single point at another spin, in VASP, in the small cell (73 atoms): 214 s on 16 vCPUs (AMD EPYC)."]}